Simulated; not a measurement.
{"property": "segregation of a dopant, solute or vacancy to a planar fault", "host": "GaN", "host_structure": "wurtzite", "fault": "I1 stacking fault on (0 0 0 1)", "guest": "Se on a site of N, at a charge of +1", "series": ["Guests on sites of N at the I1 stacking fault on (0 0 0 1) in wurtzite GaN"], "definition": "A segregation energy is that of the cell with the guest at a site, less that with it at the reference, 11.3 Å from the fault's middle. A negative one means that the fault binds the guest. The cell has a uniform background of opposite charge, and no free carriers. The record is for this charge alone, which needn't be the stable one. The fault is polar: in r²SCAN an electron's potential energy steps by −0.092 eV across it, as the height rises towards the cation face. So a positive guest lies 0.092 eV higher anywhere above the fault, until free carriers screen the step. Its energies are shifted to count from the crystal on the other side, with the repeated cell's own field taken out. Every method takes r²SCAN's step, so they agree more than they otherwise would.", "method": "r²SCAN, with plane waves and PAW, in a fixed periodic cell of 216 sites, in which the faults lie 23 Å apart and the guest 11.0 Å from its images. The learned potential PET-MAD, which knows no charge, relaxed 24 starts, with the guest or its neighbours pushed off each site. r²SCAN relaxed every atom, from each ideal site, shaken and without symmetry. The plane waves faded out smoothly about a cutoff of 510 eV, with Gaussian smearing of 0.01 eV, and energies are taken to zero width. The k-mesh was 2×2×1, shifted off Γ. The DFT code's search for lower electronic states ran on each final structure, and included magnetic ones. HSE06 and PBEsol repeated the main sites as single points on r²SCAN's structures, at 480 and 480 eV. The structures were scaled by 1.000 for PBEsol, which brings the pure host to that functional's own volume. There is no spin–orbit coupling, and no vibration or temperature. Neighbours are listed out to 2.37 Å, or to 1.22 times the nearest one's distance if that is more.", "known_errors": "No segregation energy has been checked against a measurement. Wider or longer cells moved ten guests' energies by 0.003 eV (3%) on average, and at most by 0.019. A search with about three times the starts, and harder shakes, changed one of 32 cases drawn at random by over 0.01 eV: an interstitial H, by 0.08. None of those guests had a lone pair.", "segregation_energy_on_the_site_nearest_the_fault's_middle_eV": {"r2SCAN": 0.019, "HSE06": 0.004, "PBEsol": 0.028}, "agreement": "A method is within 0.01 of zero, so the sign is unsure. They span 0.024, or 141% of their mean size.", "lowest_site_near_the_fault": {"height_ang": -1.62, "segregation_energy_eV": {"r2SCAN": -0.031, "HSE06": -0.037, "PBEsol": -0.02}}, "sites": [{"height_ang": 0.98, "segregation_energy_eV": {"r2SCAN": 0.019, "HSE06": 0.004, "PBEsol": 0.028}, "r2SCAN": {"without_the_guest": {"stacking": "cubic", "neighbours_ang": "3 Ga at 1.947, 1 Ga at 1.955", "bader_charge_e": -1.66}, "neighbours_ang": "3 Ga at 2.316, 1 Ga at 2.340", "move_off_the_site_ang": 0.06, "bader_charge_e": -0.92, "gap_on_a_mesh_that_misses_the_band_edges_eV": 2.94}}, {"height_ang": -1.62, "segregation_energy_eV": {"r2SCAN": -0.031, "HSE06": -0.037, "PBEsol": -0.02}, "r2SCAN": {"without_the_guest": {"stacking": "hexagonal", "neighbours_ang": "3 Ga at 1.946, 1 Ga at 1.953", "bader_charge_e": -1.66}, "neighbours_ang": "3 Ga at 2.313, 1 Ga at 2.344", "move_off_the_site_ang": 0.03, "bader_charge_e": -0.92, "gap_on_a_mesh_that_misses_the_band_edges_eV": 2.94}}, {"height_ang": 3.57, "segregation_energy_eV": {"r2SCAN": 0.127}, "r2SCAN": {"without_the_guest": {"stacking": "hexagonal", "neighbours_ang": "3 Ga at 1.946, 1 Ga at 1.953", "bader_charge_e": -1.67}, "neighbours_ang": "3 Ga at 2.317, 1 Ga at 2.326", "move_off_the_site_ang": 0.03, "bader_charge_e": -0.93, "gap_on_a_mesh_that_misses_the_band_edges_eV": 2.91}}, {"height_ang": -4.21, "segregation_energy_eV": {"r2SCAN": 0.001}, "r2SCAN": {"without_the_guest": {"stacking": "hexagonal", "neighbours_ang": "3 Ga at 1.946, 1 Ga at 1.953", "bader_charge_e": -1.67}, "neighbours_ang": "3 Ga at 2.316, 1 Ga at 2.341", "move_off_the_site_ang": 0.05, "bader_charge_e": -0.93, "gap_on_a_mesh_that_misses_the_band_edges_eV": 2.98}}, {"height_ang": -9.39, "segregation_energy_eV": {"r2SCAN": -0.001}, "r2SCAN": {"without_the_guest": {"stacking": "hexagonal", "neighbours_ang": "3 Ga at 1.946, 1 Ga at 1.953", "bader_charge_e": -1.67}, "neighbours_ang": "3 Ga at 2.316, 1 Ga at 2.341", "move_off_the_site_ang": 0.05, "bader_charge_e": -0.93, "gap_on_a_mesh_that_misses_the_band_edges_eV": 3.01}}, {"height_ang": 11.35, "role": "the reference", "stands_at_eV": 0.092, "r2SCAN": {"without_the_guest": {"stacking": "hexagonal", "neighbours_ang": "3 Ga at 1.946, 1 Ga at 1.953", "bader_charge_e": -1.67}, "neighbours_ang": "3 Ga at 2.317, 1 Ga at 2.341", "move_off_the_site_ang": 0.05, "bader_charge_e": -0.93, "gap_on_a_mesh_that_misses_the_band_edges_eV": 2.98}}], "clean_fault_r2SCAN": {"energy_mJ_per_m2": 25.0, "expansion_along_the_normal_ang": 0.005, "volume_for_each_site_ang3": 11.38}, "perfect_crystal_r2SCAN": {"space_group": "P6_3mc (186)", "unstrained_cell_to_which_the_indices_refer": {"a_ang": 3.184, "b_ang": 3.184, "c_ang": 5.184, "alpha": 90.0, "beta": 90.0, "gamma": 120.0}, "bulk_modulus_at_fixed_shape_and_sites_GPa": 197, "unstrained_gap_eV": 2.37}, "structures_r2SCAN": {"about": "The atoms are those nearest the guest, in Å from it, with z along the fault's normal.", "cell_ang": [[9.551, -5.514, 0.0], [0.0, 11.029, 0.0], [-1.592, 0.919, 23.334]], "at_a_height_of_0.98_ang": ["Se 0.000 0.000 0.000", "Ga 0.000 -2.168 0.815", "Ga 1.878 1.084 0.815", "Ga -1.878 1.084 0.815", "Ga 0.000 0.000 -2.340", "N 1.638 -0.945 -2.616", "N -1.637 -0.945 -2.617", "N 0.000 1.891 -2.617", "N 1.629 2.818 0.051", "N 3.255 0.002 0.051", "N -1.626 -2.820 0.051", "N 1.626 -2.820 0.051", "N -3.255 0.002 0.051", "N -1.629 2.818 0.051", "Ga 0.000 0.000 3.280", "N 0.000 -1.881 2.708", "N 1.628 0.940 2.708", "N -1.629 0.940 2.708"], "at_the_reference": ["Se 0.000 0.000 0.000", "Ga 1.878 1.085 0.813", "Ga -1.878 1.085 0.813", "Ga 0.000 -2.169 0.813", "Ga 0.000 0.000 -2.341", "N 0.000 -1.888 -2.630", "N 1.635 0.944 -2.630", "N -1.635 0.944 -2.630", "N 1.634 2.814 0.043", "N 3.254 0.008 0.043", "N -1.620 -2.822 0.043", "N 1.620 -2.822 0.043", "N -3.254 0.008 0.043", "N -1.634 2.814 0.043", "Ga 0.000 0.000 3.275", "N -1.628 0.940 2.703", "N 1.628 0.940 2.703", "N 0.000 -1.880 2.703"]}, "run_times": ["r²SCAN relaxation of the perfect crystal, in the DFT code (4 atoms): 12 s on 8 vCPUs (AMD EPYC).", "r²SCAN relaxation of a fault, with single points of it and of the perfect crystal, in the DFT code, 2 runs (18 to 38 atoms): 34 to 127 s each on 16 vCPUs (AMD EPYC).", "a search of a guest's sites and forms on the learned potential PET-MAD (216 atoms): 111 s on 16 vCPUs (Intel Xeon).", "r²SCAN runs of the wide cell without a guest, in the DFT code, 2 runs (216 atoms): 24 to 105 s each on 16 vCPUs (AMD EPYC, Intel Xeon).", "r²SCAN relaxation and single point of a guest at one site, in the DFT code, 6 runs (216 atoms): 334 to 1,128 s each on 16 vCPUs (AMD EPYC, Intel Xeon).", "HSE06 single points on r²SCAN's structures, in the DFT code (216 atoms): 5,401 s on 32 vCPUs (AMD EPYC 9755).", "PBEsol search for the perfect crystal's volume, in the DFT code (4 atoms): 4 s on 8 vCPUs (AMD EPYC).", "PBEsol single points on r²SCAN's structures, in the DFT code, 3 runs (216 atoms): 208 to 354 s each on 16 vCPUs (AMD EPYC 9755, Intel Xeon 6975P-C)."]}